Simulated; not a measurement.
{"material": "amorphous Ge₂₈Se₅₅.₄Te₁₆.₆", "family": "chalcogenide glasses", "design": {"Ge": 28, "As": 0, "Sb": 0, "Si": 0, "Ga": 0, "chalcogens": {"Se": 77, "Te": 23}}, "nominal_atomic_percent": {"Ge": 28, "Se": 55.44, "Te": 16.56}, "method": "One small cell of this glass, which a learned potential quenched from the melt. r²SCAN-D3 in the DFT code relaxed the atoms without spin, in a cell whose volume the potential had set, and HSE06 was run on the result. A gap lies between a cell's highest filled and lowest empty levels at Γ. The gap without tail states leaves about four orbitals per hundred atoms out of each band. The formation energy is from the elements' crystals, with no correction. The quench is many orders of magnitude faster than any real melt's, and the glass has no hydrogen or pores, so a deposited film may be denser or lighter. This composition may crystallise or unmix when it is really melted. In tests r²SCAN-D3 lowered the potential's resting cells by 20 to 75 meV/atom, so the potential's structures are approximate.", "check_against_measurements": "None of these values has been checked against measurements.", "atoms_in_the_cell": {"Ge": 22, "Se": 43, "Te": 13}, "shows_crystalline_order": false, "formation_energy_ev_per_atom": -0.134, "r2scan_gap_ev": 1.154, "r2scan_gap_without_tail_states_ev": 1.562, "hse06_gap_ev": 1.609, "hse06_gap_without_tail_states_ev": 2.086, "relaxation": {"converged": true, "steps": 18, "energy_change_ev": -2.594, "largest_force_left_ev_per_angstrom": 0.048}, "structure_from_the_learned_potential": {"cubic_cell_side_angstrom": 13.735, "positions_angstrom": {"Ge": [[6.692, 7.865, 5.653], [7.895, 12.283, 10.259], [12.605, 7.136, 11.37], [0.211, 12.025, 4.127], [6.817, 3.051, 13.341], [0.113, 2.928, 13.734], [10.741, 13.227, 9.299], [4.082, 1.169, 0.809], [1.628, 6.137, 13.605], [2.347, 7.742, 5.872], [2.776, 12.412, 12.349], [7.232, 1.132, 2.58], [13.02, 0.607, 6.744], [4.771, 8.364, 8.121], [9.276, 11.872, 3.053], [1.562, 1.564, 3.791], [0.621, 3.829, 5.85], [5.053, 9.753, 11.495], [8.897, 8.601, 3.792], [13.294, 9.366, 9.174], [13.654, 13.498, 11.833], [12.421, 6.628, 7.545]], "Se": [[9.244, 11.6, 8.404], [11.377, 9.004, 10.712], [7.935, 1.065, 0.315], [2.059, 0.75, 11.433], [2.731, 9.458, 7.641], [9.89, 10.469, 4.86], [7.973, 3.69, 11.353], [0.665, 11.674, 13.186], [6.054, 13.728, 9.787], [6.687, 9.542, 7.355], [13.303, 5.915, 5.417], [4.414, 12.586, 0.329], [6.525, 8.892, 3.525], [4.58, 2.606, 12.728], [1.277, 5.567, 2.149], [11.988, 8.893, 7.126], [9.47, 10.731, 0.959], [1.634, 1.399, 1.311], [12.639, 12.78, 2.254], [11.106, 5.466, 12.136], [7.08, 12.674, 3.484], [5.034, 7.641, 10.351], [5.0, 1.921, 2.845], [2.687, 3.406, 4.782], [9.546, 13.701, 11.28], [11.01, 1.335, 7.801], [4.109, 9.321, 13.677], [12.219, 1.447, 12.757], [12.942, 12.447, 9.76], [3.48, 11.16, 10.438], [0.84, 3.461, 8.177], [0.268, 8.007, 13.099], [1.306, 1.148, 7.882], [1.262, 4.277, 12.145], [10.724, 0.027, 3.216], [5.488, 1.753, 6.413], [13.004, 2.052, 4.723], [8.832, 6.849, 5.416], [12.831, 12.047, 6.237], [2.32, 13.123, 4.382], [0.276, 6.634, 9.409], [7.314, 10.523, 11.776], [6.889, 4.904, 1.108]], "Te": [[9.296, 4.444, 1.916], [6.061, 3.948, 9.714], [10.26, 5.298, 8.136], [4.176, 6.777, 13.685], [12.748, 4.468, 1.791], [4.739, 6.267, 6.427], [7.407, 3.1, 7.461], [10.068, 8.298, 1.525], [5.673, 13.143, 7.356], [3.106, 9.177, 3.709], [8.71, 2.77, 4.009], [11.371, 3.832, 10.187], [0.444, 9.545, 3.336]]}}, "structure_relaxed_by_dft": {"cubic_cell_side_angstrom": 13.735, "positions_angstrom": {"Ge": [[6.786, 7.821, 5.452], [7.849, 12.033, 10.304], [12.705, 7.18, 11.603], [0.137, 12.171, 4.166], [6.901, 2.921, 13.485], [0.293, 2.766, 13.602], [10.626, 13.028, 9.51], [3.992, 1.191, 0.677], [1.955, 5.909, 13.416], [2.437, 8.021, 5.03], [2.882, 12.34, 12.153], [6.997, 0.897, 2.746], [12.556, 0.927, 6.84], [4.475, 8.42, 7.639], [9.282, 11.881, 3.145], [0.702, 1.674, 3.625], [0.271, 4.083, 6.005], [4.969, 9.422, 11.21], [9.118, 8.496, 3.693], [13.543, 9.611, 9.665], [0.044, 13.423, 11.677], [12.354, 7.011, 7.808]], "Se": [[9.217, 11.458, 8.438], [11.586, 9.163, 11.232], [7.78, 0.865, 0.53], [2.154, 0.578, 11.046], [2.395, 9.332, 7.194], [9.872, 10.416, 4.883], [8.331, 3.112, 11.631], [0.78, 11.65, 13.075], [6.071, 13.547, 9.914], [6.399, 9.663, 6.93], [13.375, 6.344, 5.723], [4.622, 12.703, 13.713], [6.764, 8.574, 3.191], [4.604, 2.837, 12.806], [1.769, 5.174, 1.929], [12.242, 9.318, 7.498], [9.281, 10.656, 1.053], [1.627, 1.173, 1.114], [12.516, 12.671, 2.211], [11.232, 5.479, 12.354], [6.972, 12.415, 3.526], [4.759, 7.5, 9.822], [4.763, 1.674, 2.86], [2.118, 3.417, 4.726], [9.563, 13.123, 11.608], [10.691, 1.322, 8.274], [4.49, 8.802, 13.475], [12.344, 1.395, 12.554], [12.923, 12.382, 9.675], [3.4, 10.926, 10.319], [0.742, 3.527, 8.275], [0.743, 7.886, 13.041], [1.0, 1.277, 7.714], [1.359, 4.092, 11.968], [10.671, 0.095, 3.085], [5.204, 2.146, 7.112], [12.067, 2.776, 5.414], [8.994, 6.86, 5.428], [12.441, 12.408, 6.1], [2.08, 13.431, 4.342], [0.234, 6.687, 9.594], [7.187, 10.205, 11.65], [7.141, 4.736, 1.314]], "Te": [[9.364, 4.017, 2.28], [6.947, 4.631, 10.107], [10.131, 5.782, 8.474], [4.535, 6.257, 13.27], [13.109, 4.377, 1.719], [4.82, 6.282, 6.099], [7.333, 3.477, 7.671], [10.579, 8.54, 1.56], [5.84, 13.446, 7.37], [3.511, 9.823, 3.299], [8.396, 2.441, 4.311], [11.341, 4.106, 10.218], [0.758, 9.734, 3.348]]}}, "run_times": ["a learned potential's quench at 0.5 K/ps in LAMMPS, 4 melts to a run, 4 runs (399 to 401 atoms): 6,117 to 7,399 s each on 4 vCPUs (AMD EPYC).", "a learned potential's quench of 6 small cells in LAMMPS (79 atoms): 353 s on 4 vCPUs (AMD EPYC).", "r²SCAN-D3 relaxation, 6 runs (78 to 79 atoms): 143 to 469 s each on 16 vCPUs (Intel Xeon).", "r²SCAN-D3 single point, 6 runs (78 to 79 atoms): 12 to 25 s each on 16 vCPUs (Intel Xeon).", "HSE06 single point, 6 runs (78 to 79 atoms): 40 to 121 s each on 16 vCPUs (Intel Xeon)."]}